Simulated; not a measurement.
{"property": "nucleation of a metal on a surface: a small cluster, flat against heaped", "metal": "Pd", "atoms": 2, "substrate": "bare θ-TaN(0001), ending in Ta", "series": ["Pd clusters on bare θ-TaN(0001), ending in Ta, by the number of atoms", "Clusters of 2 atoms on bare θ-TaN(0001), ending in Ta, by the metal", "Clusters of 2 Pd atoms, by the substrate"], "slab": "The slab was cut from the bulk crystal, with 7 atomic layers, and Ta outermost on both sides. The lowest 3 are held at the bulk's places. Its cell has 84 atoms. θ-TaN has the structure of WC, and isn't the usual hexagonal phase, ε. Barrier films are mostly cubic or amorphous.", "method": "Plane-wave PAW DFT, with a dipole correction, a 3×3 k-mesh and 0.15 eV of Gaussian smearing, from which the energies are extrapolated to none. PBEsol (cutoff 510 eV) chose the structures. r²SCAN+rVV10 (510 eV) and RPBE (510 eV) relaxed those again wherever they give a value, with no wider search. All are on r²SCAN+rVV10's lattice. In the DFT code each final energy had a search for lower electronic states with collinear spins, which doesn't try every magnetic order. There is no spin–orbit, zero-point or thermal term, and no vibrations were calculated. The free atom is in each method's lowest state, which needn't be the real atom's.", "search": "The learned potentials PET-MAD-S v1.6.0 and PET-OMat-S v1.0.0 (with D3) and a third one relaxed 350 random, grown and altered starts, and any that split or came within 4.3 Å of its periodic image was dropped. PBEsol at 450 eV on a 2×2 k-mesh shifted off Γ began to relax 7 of their low structures, and went on with 1, of which 1 had the full settings. A potential also chose some of the relaxations' steps, but every structure here ends on DFT's own forces (at most 0.06 eV/Å, or 0.08 in the other relaxed methods).", "definitions": "A cluster is heaped if an atom sits on top of others, or stands over 1.2 Å above one and clearly further from the slab, so an upright one counts. Any other is called flat, and can be tilted, puckered or even three-dimensional. Either may be a saddle. One under which a bond of the slab has parted counts apart, as reacted. Reactions, alloying and defects weren't searched for. But for their difference, the energies are of the lower of flat and heaped, and a positive binding is a gain.", "known_errors": "This method missed our own marks against measurements. In r²SCAN+rVV10, dimers' binding on metals had a median error of 47% (0.09 eV; always guessing the measured median gives 34%), too strong in 6 of 14, with the right sign in 10 of 11 changes over 0.1 eV. Lone atoms' binding, nearly all on metals, had a median error of 26% (0.53 eV; always guessing the measured median gives 15%), too strong in 21 of 26, with the right sign in 48 of 62 changes over 0.1 eV. Whether the flat cluster of six is the lower gave the observed wetting in 50 of 59 pairs, and wrongly said 'wets' in 9 and 'does not wet' in 0, while guessing that metals alone are wetted gets 50. No nitride, silica or passivated face was among these. A search of twice the effort from another seed, on 25 random pairs of this sort, ended over 0.1 eV lower for 8 of 129 structures and as much higher for 1 (by at most 1.2 eV, or 11% of that one's binding against free atoms). It found 6 forms that the first hadn't, and missed 3. With a denser mesh (and a metal one layer thicker) or a wider sheet, the binding per atom of 12 clusters of four against free atoms moved by at most 0.09 eV (2%). Heaped less flat moved by at most 0.11 eV (10% of its mean size), but for one case whose new search missed the lowest heap, by 2.0 eV.", "doubts": ["Bulk Pd is magnetic in r²SCAN+rVV10 and RPBE, which the real metal isn't.", "Some of these results are doubtful; see the notes after them."], "energies_eV": {"binding per atom, against lone adatoms": {"PBEsol": 0.0, "r²SCAN+rVV10": 0.0, "RPBE": -0.05}, "binding of the last atom, against a lone adatom": {"PBEsol": 0.0, "r²SCAN+rVV10": -0.01, "RPBE": -0.09}, "energy per atom over the bulk metal": {"PBEsol": -0.98, "r²SCAN+rVV10": -0.94, "RPBE": -1.2}, "binding per atom, against free atoms": {"PBEsol": 5.42, "r²SCAN+rVV10": 5.38, "RPBE": 4.29}}, "agreement_on_the_sign": {"binding per atom, against lone adatoms": "too close to tell, as a value is within 0.04 eV of zero"}, "forms_not_found": {"heaped": "The potentials' search gave no heaped structure, so DFT tried none."}, "structures_in_PBEsol": {"surface_cell_ang": [[10.15, 0.0], [-5.07, 8.79]], "flat": {"shape": "a line", "raised_atoms": 0, "distances_between_neighbours_ang": [2.95], "each_atom's_nearest_in_the_slab_ang": ["Ta 2.58, Ta 2.61, Ta 2.61", "Ta 2.58, Ta 2.61, Ta 2.61"], "heights_over_the_clean_slab's_highest_atom_but_H_ang": [1.96, 1.96], "largest_move_of_a_slab_atom_but_H_ang": 0.04, "bader_charge_e": -1.34, "atoms'_Hirshfeld_moments_muB": [0.0, 0.0], "moment_of_the_cell_muB": 0.0, "work_function_eV": 4.45, "binding_within_the_cluster_lifted_off_and_frozen_eV": 0.98, "binding_of_that_frozen_cluster_to_the_slab_eV": 9.86, "distance_to_its_periodic_image_ang": 7.7, "atoms_from_its_middle_ang": ["Pd -1.28 -0.74 0.00", "Pd 1.28 0.74 0.00"], "nearest_slab_atoms_ang": ["Ta -2.12 0.73 -1.95", "Ta 0.43 2.20 -1.95", "Ta 0.46 -0.80 -1.95", "Ta 3.02 0.69 -1.95", "Ta -2.11 -2.27 -1.95", "N -1.26 -0.77 -3.39", "N 1.30 0.70 -3.39"]}}, "lone_adatom": {"binding_against_the_free_atom_eV": {"PBEsol": 5.42, "r²SCAN+rVV10": 5.38, "RPBE": 4.34}, "in_PBEsol": {"each_atom's_nearest_in_the_slab_ang": ["Ta 2.59, Ta 2.59, Ta 2.59"], "heights_over_the_clean_slab's_highest_atom_but_H_ang": [1.95], "largest_move_of_a_slab_atom_but_H_ang": 0.04, "bader_charge_e": -0.7, "atoms'_Hirshfeld_moments_muB": [0.0], "moment_of_the_cell_muB": 0.0, "work_function_eV": 4.7}}, "free_atom's_unpaired_electrons": {"PBEsol": 0.0, "r²SCAN+rVV10": 0.0, "RPBE": 0.0}, "bulk_metal_cohesive_energy_eV": {"PBEsol": 4.44, "r²SCAN+rVV10": 4.44, "RPBE": 3.09}, "clean_slab_in_PBEsol": {"work_function_eV": 5.13}, "notes_on_the_results": {"doubts": ["The program questioned the state or energy of the lone adatom in r²SCAN+rVV10 (unconfirmed_state) and the clean slab in r²SCAN+rVV10 (lower_energy_magnetic_state, unconfirmed_state).", "The clean slab is magnetic in r²SCAN+rVV10, which may be an artefact, and the energies there include whatever of that magnetism the metal quenches."]}, "run_times": ["relaxations with a learned potential, and not DFT, 5 runs (85 to 86 atoms): 1 to 9 s each on one shared H100.", "search for a cluster's structures on the learned potential PET-MAD-S v1.6.0, 2 runs (85 to 86 atoms): 138 to 322 s each on 8 vCPUs (Intel Xeon).", "search for a cluster's structures on the learned potential PET-OMat-S v1.0.0, 2 runs (85 to 86 atoms): 72 to 167 s each on 8 vCPUs (AMD EPYC, Intel Xeon).", "PBEsol points of a first look at a cluster, in the DFT code, 5 runs (85 to 86 atoms): 108 to 282 s each on 8 vCPUs (AMD EPYC, AMD EPYC 9755, Intel Xeon).", "PBEsol points of a first look at a cluster (first steps chosen on PET-MAD-S v1.6.0, corrected to them), in the DFT code, 2 runs (85 to 86 atoms): 166 to 168 s each on 8 vCPUs (AMD EPYC, AMD EPYC 9755).", "PBEsol points of a first look at a cluster (first steps chosen on PET-OMat-S v1.0.0, corrected to them), in the DFT code, 8 runs (85 to 86 atoms): 123 to 340 s each on 8 vCPUs (AMD EPYC 9755, Intel Xeon).", "PBEsol points that relax a cluster, with the search for lower states, in the DFT code (86 atoms): 922 s on 16 vCPUs (Intel Xeon).", "r²SCAN+rVV10 points that relax a cluster, with the search for lower states, in the DFT code (86 atoms): 2,116 s on 16 vCPUs (AMD EPYC).", "RPBE points that relax a cluster, with the search for lower states, in the DFT code (86 atoms): 784 s on 16 vCPUs (AMD EPYC).", "PBEsol single points of a cluster lifted off its slab, with the search for lower states, in the DFT code (2 atoms): 32 s on 8 vCPUs (Intel Xeon).", "r²SCAN+rVV10 relaxation of a clean slab (84 atoms): 3,767 s on 16 vCPUs (AMD EPYC).", "PBEsol relaxation of a clean slab, 2 runs (84 atoms): 87 to 429 s each on 16 vCPUs (AMD EPYC).", "test of whether clusters break a slab's bonds, on the learned potential PET-MAD-S v1.6.0 (88 atoms): 77 s on 4 vCPUs (Intel Xeon).", "test of whether clusters break a slab's bonds, on the learned potential PET-OMat-S v1.0.0 (88 atoms): 88 s on 4 vCPUs (Intel Xeon).", "drawing of a cluster's random starts, 14 runs (85 to 90 atoms): 2 to 5 s each on 4 vCPUs (AMD EPYC, Intel Xeon).", "PBEsol points that relax a cluster (first steps chosen on PET-OMat-S v1.0.0, corrected to them), in the DFT code, 2 runs (85 atoms): 345 to 390 s each on 8 vCPUs (AMD EPYC 9755).", "PBEsol points that relax a cluster (first steps chosen on PET-MAD-S v1.6.0, corrected to them), in the DFT code (85 atoms): 359 s on 8 vCPUs (AMD EPYC 9755).", "PBEsol points that relax a cluster, with the search for lower states (first steps chosen on PET-OMat-S v1.0.0, corrected to them), in the DFT code (85 atoms): 514 s on 16 vCPUs (AMD EPYC).", "r²SCAN+rVV10 points that relax a cluster, with the search for lower states (first steps chosen on PET-OMat-S v1.0.0, corrected to them), in the DFT code (85 atoms): 4,048 s on 16 vCPUs (AMD EPYC).", "RPBE relaxation of a clean slab, 2 runs (84 atoms): 118 to 482 s each on 16 vCPUs (AMD EPYC).", "RPBE points that relax a cluster, with the search for lower states (first steps chosen on PET-OMat-S v1.0.0, corrected to them), in the DFT code (85 atoms): 779 s on 16 vCPUs (AMD EPYC).", "PBEsol single point of a clean slab, with the search for lower states, in the DFT code (84 atoms): 392 s on 16 vCPUs (AMD EPYC).", "PBEsol states of a free atom in the DFT code (1 atoms): 21 s on 8 vCPUs (AMD EPYC).", "PBEsol relaxation of a bulk metal in the DFT code (1 atoms): 9 s on 8 vCPUs (AMD EPYC).", "r²SCAN+rVV10 single point of a clean slab, with the search for lower states, in the DFT code (84 atoms): 2,877 s on 16 vCPUs (AMD EPYC).", "r²SCAN+rVV10 states of a free atom in the DFT code (1 atoms): 108 s on 8 vCPUs (AMD EPYC).", "r²SCAN+rVV10 relaxation of a bulk metal in the DFT code (1 atoms): 13 s on 8 vCPUs (AMD EPYC).", "RPBE single point of a clean slab, with the search for lower states, in the DFT code (84 atoms): 492 s on 16 vCPUs (AMD EPYC).", "RPBE states of a free atom in the DFT code (1 atoms): 17 s on 8 vCPUs (AMD EPYC).", "RPBE relaxation of a bulk metal in the DFT code (1 atoms): 14 s on 8 vCPUs (AMD EPYC)."]}